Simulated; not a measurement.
{"property": "nucleation of a metal on a surface: a small cluster, flat against heaped", "metal": "Mn", "atoms": 6, "substrate": "bare RuAl(110)", "series": ["Mn clusters on bare RuAl(110), by the number of atoms", "Clusters of 6 atoms on bare RuAl(110), by the metal", "Clusters of 6 Mn atoms, by the substrate"], "slab": "The slab was cut from the bulk crystal, with 4 atomic layers. The lowest 2 are held at the bulk's places. Its cell has 64 atoms. In r²SCAN+rVV10 this slab is slightly lower with weak magnetic moments, which may be an artefact of the functional.", "method": "Plane-wave PAW DFT, with a dipole correction, a 3×3 k-mesh and 0.15 eV of Gaussian smearing, from which the energies are extrapolated to none. PBEsol (cutoff 420 eV) chose the structures. r²SCAN+rVV10 (510 eV) and RPBE (420 eV) relaxed those again wherever they give a value, with no wider search. All are on r²SCAN+rVV10's lattice. In the DFT code each final energy had a search for lower electronic states with collinear spins, which doesn't try every magnetic order. There is no spin–orbit, zero-point or thermal term, and no vibrations were calculated. The free atom is in each method's lowest state, which needn't be the real atom's.", "search": "The learned potentials PET-MAD-S v1.6.0 and PET-OMat-S v1.0.0 (with D3) and a third one relaxed 530 random, grown and altered starts, and any that split or came within 4.3 Å of its periodic image was dropped. PBEsol at 420 eV on a 2×2 k-mesh shifted off Γ began to relax 25 of their low structures, and went on with 8, of which 3 had the full settings. A potential also chose some of the relaxations' steps, but every structure here ends on DFT's own forces (at most 0.06 eV/Å, or 0.08 in the other relaxed methods).", "definitions": "A cluster is heaped if an atom sits on top of others, or stands over 1.2 Å above one and clearly further from the slab, so an upright one counts. Any other is called flat, and can be tilted, puckered or even three-dimensional. Either may be a saddle. One under which a bond of the slab has parted counts apart, as reacted. Reactions, alloying and defects weren't searched for. But for their difference, the energies are of the lower of flat and heaped, and a positive binding is a gain.", "known_errors": "This method missed our own marks against measurements. In r²SCAN+rVV10, dimers' binding on metals had a median error of 47% (0.09 eV; always guessing the measured median gives 34%), too strong in 6 of 14, with the right sign in 10 of 11 changes over 0.1 eV. Lone atoms' binding, nearly all on metals, had a median error of 26% (0.53 eV; always guessing the measured median gives 15%), too strong in 21 of 26, with the right sign in 48 of 62 changes over 0.1 eV. Whether the flat cluster of six is the lower gave the observed wetting in 50 of 59 pairs, and wrongly said 'wets' in 9 and 'does not wet' in 0, while guessing that metals alone are wetted gets 50. No nitride, silica or passivated face was among these. A search of twice the effort from another seed, on 25 random pairs of this sort, ended over 0.1 eV lower for 8 of 129 structures and as much higher for 1 (by at most 1.2 eV, or 11% of that one's binding against free atoms). It found 6 forms that the first hadn't, and missed 3. With a denser mesh (and a metal one layer thicker) or a wider sheet, the binding per atom of 12 clusters of four against free atoms moved by at most 0.09 eV (2%). Heaped less flat moved by at most 0.11 eV (10% of its mean size), but for one case whose new search missed the lowest heap, by 2.0 eV.", "doubts": ["Some of these results are doubtful; see the notes after them."], "energies_eV": {"heaped less flat, for the whole cluster (positive if flat is lower)": {"PBEsol": 1.17, "r²SCAN+rVV10": 1.62, "RPBE": 1.12}, "binding per atom, against lone adatoms": {"PBEsol": 0.2, "r²SCAN+rVV10": 0.16, "RPBE": 0.14}, "binding of the last atom, against a lone adatom": {"PBEsol": 0.18, "r²SCAN+rVV10": 0.29, "RPBE": 0.19}, "binding per atom, against free atoms": {"PBEsol": 4.09, "r²SCAN+rVV10": 3.65, "RPBE": 3.1}, "binding against two clusters, of 4 and 2 atoms": {"PBEsol": 0.61, "r²SCAN+rVV10": 0.41, "RPBE": 0.42}, "binding against two clusters, of 3 and 3 atoms": {"PBEsol": 0.72, "r²SCAN+rVV10": 0.12, "RPBE": 0.28}}, "agreement_on_the_sign": {"heaped less flat, for the whole cluster (positive if flat is lower)": "all 3 methods agree", "binding per atom, against lone adatoms": "all 3 methods agree"}, "structures_in_PBEsol": {"surface_cell_ang": [[11.91, 0.0], [-5.95, 8.42]], "flat": {"shape": "planar", "raised_atoms": 0, "distances_between_neighbours_ang": [2.4, 2.41, 2.41, 2.41, 2.92, 3.12, 3.12], "each_atom's_nearest_in_the_slab_ang": ["Ru 2.42, Ru 2.43, Al 2.72", "Al 2.55, Al 2.56, Ru 2.76, Ru 2.77", "Ru 2.43, Ru 2.45, Al 2.71", "Ru 2.45, Ru 2.49, Al 2.75", "Ru 2.42, Ru 2.43, Al 2.70", "Ru 2.41, Ru 2.46"], "heights_over_the_clean_slab's_highest_atom_but_H_ang": [1.9, 1.9, 1.91, 1.98, 1.9, 1.92], "largest_move_of_a_slab_atom_but_H_ang": 0.15, "bader_charge_e": 1.04, "atoms'_Hirshfeld_moments_muB": [3.6, -2.9, 3.7, 3.7, 3.6, -4.0], "moment_of_the_cell_muB": 7.6, "work_function_eV": 3.94, "binding_within_the_cluster_lifted_off_and_frozen_eV": 7.26, "binding_of_that_frozen_cluster_to_the_slab_eV": 17.27, "distance_to_its_periodic_image_ang": 4.4, "atoms_from_its_middle_ang": ["Mn -2.31 -2.20 -0.02", "Mn -0.76 -0.35 -0.02", "Mn -2.30 1.50 -0.01", "Mn 0.82 1.47 0.06", "Mn 0.81 -2.17 -0.02", "Mn 3.73 1.77 0.00"], "nearest_slab_atoms_ang": ["Ru 2.25 1.79 -1.90", "Ru -3.78 -2.48 -1.92", "Ru 2.29 -2.48 -1.91", "Ru -0.75 -2.40 -1.87", "Ru -0.74 1.72 -1.86", "Ru -3.81 1.78 -1.91", "Ru 5.27 1.75 -1.91", "Al -2.36 -0.34 -2.00", "Al 0.85 -0.35 -2.01", "Al 3.76 3.88 -1.86", "Al 3.75 -0.35 -1.89", "Al 0.73 -4.52 -1.84", "Al -2.23 3.82 -1.85", "Al 0.71 3.86 -1.86"]}, "heaped": {"shape": "three-dimensional", "raised_atoms": 1, "distances_between_neighbours_ang": [2.12, 2.38, 2.38, 2.38, 2.38, 3.06, 3.06, 3.06, 3.06, 3.15, 3.15], "each_atom's_nearest_in_the_slab_ang": ["Al 2.47, Al 2.47, Ru 2.68, Ru 2.68", "Ru 2.43, Ru 2.47, Al 2.71", "Al 4.30", "Ru 2.43, Ru 2.47, Al 2.71", "Ru 2.43, Ru 2.47, Al 2.71", "Ru 2.43, Ru 2.47, Al 2.71"], "heights_over_the_clean_slab's_highest_atom_but_H_ang": [1.74, 1.92, 3.86, 1.92, 1.92, 1.92], "largest_move_of_a_slab_atom_but_H_ang": 0.18, "bader_charge_e": 0.66, "atoms'_Hirshfeld_moments_muB": [-1.2, 3.7, 4.5, 3.7, 3.7, 3.7], "moment_of_the_cell_muB": 17.7, "work_function_eV": 3.68, "binding_within_the_cluster_lifted_off_and_frozen_eV": 9.6, "binding_of_that_frozen_cluster_to_the_slab_eV": 13.76, "distance_to_its_periodic_image_ang": 5.6, "atoms_from_its_middle_ang": ["Mn 0.00 0.00 -0.47", "Mn 1.58 -1.78 -0.29", "Mn 0.00 0.00 1.64", "Mn -1.58 -1.77 -0.29", "Mn -1.58 1.78 -0.29", "Mn 1.58 1.77 -0.29"], "nearest_slab_atoms_ang": ["Ru -3.04 -2.13 -2.20", "Ru 3.04 2.13 -2.20", "Ru 3.04 -2.13 -2.20", "Ru -3.04 2.13 -2.20", "Ru 0.00 2.07 -2.17", "Ru 0.00 -2.07 -2.17", "Al -1.63 0.00 -2.33", "Al 1.63 0.00 -2.33", "Al -1.47 4.18 -2.13", "Al 1.47 -4.18 -2.13", "Al -1.47 -4.19 -2.13", "Al 1.47 4.19 -2.13"]}}, "lone_adatom": {"binding_against_the_free_atom_eV": {"PBEsol": 3.89, "r²SCAN+rVV10": 3.49, "RPBE": 2.96}, "in_PBEsol": {"each_atom's_nearest_in_the_slab_ang": ["Ru 2.37, Ru 2.37"], "heights_over_the_clean_slab's_highest_atom_but_H_ang": [1.83], "largest_move_of_a_slab_atom_but_H_ang": 0.04, "bader_charge_e": 0.31, "atoms'_Hirshfeld_moments_muB": [3.9], "moment_of_the_cell_muB": 3.5, "work_function_eV": 4.34}}, "free_atom's_unpaired_electrons": {"PBEsol": 5.0, "r²SCAN+rVV10": 5.0, "RPBE": 5.0}, "clean_slab_in_PBEsol": {"work_function_eV": 4.78}, "other_runs": "Those of the lone adatom, the clean slab and the other references are in this pair's record of two atoms, and each smaller cluster's in its own.", "notes_on_the_results": {"doubts": ["With 4 Mn a learned potential gave a lower structure that came too near its periodic image, such as an endless chain, so a larger cell may hold a lower and longer shape.", "The program questioned the state or energy of the lone adatom in r²SCAN+rVV10 (lower_energy_magnetic_state), the heaped cluster in r²SCAN+rVV10 (lower_energy_magnetic_state) and the clean slab in r²SCAN+rVV10 (lower_energy_magnetic_state).", "The clean slab is magnetic in r²SCAN+rVV10, which may be an artefact, and the energies there include whatever of that magnetism the metal quenches."]}, "run_times": ["relaxations with a learned potential, and not DFT, 5 runs (70 atoms): 1 to 32 s each on one shared H100.", "search for a cluster's structures on the learned potential PET-MAD-S v1.6.0 (70 atoms): 595 s on 8 vCPUs (Intel Xeon).", "search for a cluster's structures on the learned potential PET-OMat-S v1.0.0 (70 atoms): 250 s on 8 vCPUs (Intel Xeon).", "PBEsol points of a first look at a cluster, in the DFT code, 9 runs (70 atoms): 12 to 18 s each on one H100.", "PBEsol points of a first look at a cluster (first steps chosen on PET-MAD-S v1.6.0, corrected to them), in the DFT code, 9 runs (70 atoms): 22 to 31 s each on one H100.", "PBEsol points of a first look at a cluster (first steps chosen on PET-OMat-S v1.0.0, corrected to them), in the DFT code, 7 runs (70 atoms): 19 to 23 s each on one H100.", "PBEsol points that relax a cluster (first steps chosen on PET-OMat-S v1.0.0, corrected to them), in the DFT code, 2 runs (70 atoms): 20 to 22 s each on one H100.", "PBEsol points that relax a cluster, in the DFT code, 3 runs (70 atoms): 12 to 19 s each on one H100.", "PBEsol points that relax a cluster (first steps chosen on PET-MAD-S v1.6.0, corrected to them), in the DFT code, 2 runs (70 atoms): 34 to 46 s each on one H100.", "PBEsol points that relax a cluster, with the search for lower states (first steps chosen on PET-OMat-S v1.0.0, corrected to them), in the DFT code, 2 runs (70 atoms): 35 to 47 s each on one H100.", "PBEsol points that relax a cluster, with the search for lower states, in the DFT code (70 atoms): 39 s on one H100.", "r²SCAN+rVV10 points that relax a cluster, with the search for lower states (first steps chosen on PET-OMat-S v1.0.0, corrected to them), in the DFT code (70 atoms): 45 s on one H100.", "RPBE points that relax a cluster, with the search for lower states (first steps chosen on PET-OMat-S v1.0.0, corrected to them), in the DFT code (70 atoms): 40 s on one H100.", "PBEsol single points of a cluster lifted off its slab, with the search for lower states, in the DFT code, 2 runs (6 atoms): 12 s each on one H100.", "r²SCAN+rVV10 points that relax a cluster, with the search for lower states, in the DFT code (70 atoms): 48 s on one H100.", "RPBE points that relax a cluster, with the search for lower states, in the DFT code (70 atoms): 39 s on one H100."]}